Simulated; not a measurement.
{"reaction": "SiH2I2 + BBr3 → SiHBrI2 + BHBr2", "what": "Exchange of ligands in the gas: H on Si changes places with Br on the B of BBr3.", "about": "One reaction of two uncharged molecules in the gas. The first is a precursor for atomic layer or chemical vapour deposition, a fragment of one or the product of its earlier exchanges, and the other a co-reactant, etchant, by-product or radical that it may meet. Such reactions run where doses overlap, and are only analogues of those on a surface. The reaction was listed by rule, so the same pair may react faster in another way, and its molecules may never have been made. Each is taken as a monomer, though some, such as BH3 and many of Al's, dimerise. Formulas show which atoms are joined, and no multiple bonds.", "method": {"program": "PySCF 2.15.1, in Gaussian basis sets with density fitting. Elements beyond Kr have scalar-relativistic core potentials, and lighter ones no relativity.", "search": "The learned potential OrbMol-v2 searched each molecule's shapes, conformers and spins. It sought the path from random guesses with the bonds half made, and by drawing the free molecules together, and followed each saddle down on both sides. Isomers of one complex are taken to interconvert freely.", "structures": "The lowest few forms of each molecule and the lowest path's saddles were relaxed in ωB97X-D3(BJ), in def2-TZVP with def2-SVP on C and H. So were that path's intermediates, and the reactants' complex and the deepest one where the potential binds them by over 34 kJ/mol, in one whole spin. That functional also gave the harmonic vibrations (by finite differences), the dipoles, the Mayer bond orders and the Hirshfeld charges, whose free atoms are spherical, spin-restricted Hartree–Fock ones.", "energies": "Single points on those structures in def2-TZVPD, with no counterpoise correction. ωB97M-V is the main method, and each molecule has the spin that is lowest in it. Open shells are unrestricted, and so is a singlet saddle, pair's complex or molecule with a partly filled d shell, where ωB97X-D3(BJ) finds that lower. Those states were tested for stability only in that functional, from which the others start. The d⁰ molecules of Cr, Ru and Os were tested too, unless a doubt says otherwise, but are taken as open shells only where all four functionals prefer that by 8 kJ/mol or more, since exact exchange favours it. Other singlet molecules are restricted and untested. r²SCAN has no exact exchange, and usually puts barriers too low. Spin–orbit coupling is left out, but for the levels of free O, OH and halogen atoms, which are from separate first-order PBE0 runs in our DFT code.", "CCSD(T)": "On restricted Hartree–Fock orbitals with a frozen core, in def2-TZVPP, plus MP2's change on going to def2-QZVPP. It isn't extrapolated to a complete basis. Transition metals' outer s and p shells, and the d shells of Ga to Br and In to I, are correlated in these valence bases with no counterpoise correction, which overbinds their saddles and complexes (by up to 26 kJ/mol, or 39%, in a few tests in MP2).", "thermal_terms": "Ideal gases at 1 bar, of rigid rotors with unscaled harmonic vibrations, each in one conformer. The entropy of modes under about 100 cm⁻¹ is damped by Grimme's formula. All the methods share these terms.", "rates": "Transition-state theory from the free reactants over each saddle, with Eckart's tunnelling. That is in series with their meeting, as hard spheres 5 Å across, and with the products' parting, by detailed balance with such a meeting (or for a single product, with its falling apart at kT/h). They're forward rates, in the limit of high pressure, with any complex in a steady state. An error of 10 kJ/mol changes one eightfold at 300 °C. The shared entropies' error can be tenfold too, and isn't in the spread."}, "known_errors": ["Against measurements on small molecules, ωB97M-V missed three of our five marks. Its reaction enthalpies are off by 7 kJ/mol on average (8%) in 27 cases with no transition metal, which passed, and by 20 (24%) in 14 with one, which missed. Its 16 rates of abstraction are off threefold on average, which passed. Its 12 other rates are off twentyfold, and their changes between like cases by 106%, which missed. The worst are its only two of transition metals: Ti(NMe2)4 with NH3 is ten million times too slow, for no known reason, and Fe(CO)4 with H2, which changes spin, 20,000 times too fast. Its 20 activation energies are off by 7 kJ/mol (42%), which missed. In that order CCSD(T), which lacks that Ti case, is off by 6%, 16%, elevenfold, eightfold and 21%. Four more cases have no calculated rate. Nearly all the rates are of silanes and germanes, and none is of Mo, W, Ru, Rh or Ir, nor of an exchange between centres, a silylation, an addition to an oxo or a transfer of O.", "In 47 random cases with a rate, most of them small, a separate search from other random starts gave one over ten times higher in 1 (2%), by 300,000 times, and over ten times lower in 2.", "DFT refines only the potential's lowest saddle for a stage, unless that fails. "], "molecules": {"SiH2I2": {"spin": "singlet", "reacting_bonds": ["Si–H 1.48 Å, order 0.94"], "charges_e": ["Si +0.24"], "dipole_D": 0.84, "symmetry_number": 2}, "BBr3": {"spin": "singlet", "reacting_bonds": ["B–Br 1.89 Å, order 1.38"], "charges_e": ["B +0.09"], "dipole_D": 0.0, "symmetry_number": 6}, "SiHBrI2": {"spin": "singlet", "reacting_bonds": ["Si–Br 2.20 Å, order 1.21"], "charges_e": ["Si +0.23"], "dipole_D": 0.58, "symmetry_number": 1}, "BHBr2": {"spin": "singlet", "reacting_bonds": ["B–H 1.19 Å, order 0.99"], "charges_e": ["B +0.12"], "dipole_D": 0.44, "symmetry_number": 2}}, "reaction_enthalpy_at_298_K_kJ_mol": {"ωB97M-V": -22.4, "PW6B95-D3(BJ)": -23.2, "PBE0-D3(BJ)": -21.0, "r²SCAN-D4": -19.7, "CCSD(T)": -21.1, "range": "3.5 kJ/mol, 16% of their mean size", "signs": "agree"}, "of_which_zero_point_kJ_mol": 2.5, "reaction_entropy_at_298_K_J_mol_K": 13.1, "ωB97M-V_reaction_free_energy_at_1_bar_kJ_mol": {"100 °C": -27.1, "200 °C": -28.0, "300 °C": -28.9, "400 °C": -29.7}, "paths": [{"whole_spin": "singlet", "tries": 192, "path": "The lowest found. A lower one may exist.", "stages": [{"saddle_between": "the reactants' complex and the products' complex, by descents in DFT", "imaginary_mode_cm-1": "119i", "enthalpy_over_the_free_reactants_at_298_K_kJ_mol": {"ωB97M-V": 77.8, "PW6B95-D3(BJ)": 65.7, "PBE0-D3(BJ)": 58.4, "r²SCAN-D4": 69.5, "CCSD(T)": 76.6, "range": "19.4 kJ/mol, 28% of their mean size", "signs": "agree"}, "of_which_zero_point_kJ_mol": 5.3, "entropy_at_298_K_J_mol_K": -178.6, "parting": ["Si–H 1.66 Å, order 0.47", "B–Br 2.04 Å, order 0.92"], "forming": ["Si–Br 2.60 Å, order 0.52", "B–H 1.29 Å, order 0.48"], "other_bonds_between_the_two": ["Si–B 2.54 Å, order 0.12"], "charge_on_the_first_reactants_atoms_e": 0.13, "structure_Å": "I 0.00 0.00 0.00; Si -1.40 -0.86 -1.76; H -2.74 -0.43 -1.33; H -0.25 -2.05 -1.87; I -0.91 -0.02 -3.94; Br -0.18 -4.08 -0.28; B -0.63 -3.27 -1.98; Br 0.29 -3.87 -3.58; Br -2.64 -3.09 -2.26"}]}], "rates": {"°C": [100, 200, 300, 400], "log10_rate_constant_cm3_per_molecule_and_s": {"ωB97M-V": [-26.8, -24.4, -22.9, -21.8], "PW6B95-D3(BJ)": [-25.1, -23.1, -21.8, -20.9], "PBE0-D3(BJ)": [-24.1, -22.3, -21.1, -20.3], "r²SCAN-D4": [-25.6, -23.5, -22.2, -21.2], "CCSD(T)": [-26.6, -24.3, -22.8, -21.7], "range": [2.7, 2.1, 1.8, 1.5]}, "ωB97M-V_log10_chance_per_collision": [-17.1, -14.8, -13.3, -12.2], "ωB97M-V_limited_at_300_°C_by": "a saddle", "ωB97M-V_tunnelling_factor_at_the_highest_saddle": [1.0, 1.0, 1.0, 1.0]}, "run_times": ["search over shapes, conformers and spins, with the learned potential OrbMol-v2, 4 runs (4 to 5 atoms): 13 to 14 s each on 4 vCPUs (AMD EPYC, Intel Xeon).", "ωB97X-D3(BJ) relaxations and vibrations, and single points in four functionals, in PySCF, 2 runs (4 to 5 atoms): 90 to 118 s each on 4 vCPUs (AMD EPYC).", "ωB97X-D3(BJ) relaxations and vibrations, and single points in four functionals, in PySCF, 2 runs (4 to 5 atoms): 130 to 344 s each on 8 vCPUs (AMD EPYC, Intel Xeon).", "search for a reaction's path, with the learned potential OrbMol-v2, 2 runs (9 atoms): 157 to 268 s each on 16 vCPUs (AMD EPYC).", "ωB97X-D3(BJ) saddle search and vibrations, and single points in four functionals, in PySCF (9 atoms): 3,985 s on 16 vCPUs (AMD EPYC).", "CCSD(T) in a triple-zeta basis, and MP2 in that and a quadruple-zeta one, in PySCF (9 atoms): 3,476 s on 32 vCPUs (AMD EPYC).", "CCSD(T) in a triple-zeta basis, and MP2 in that and a quadruple-zeta one, in PySCF, 4 runs (4 to 5 atoms): 49 to 367 s each on 8 vCPUs (AMD EPYC)."]}